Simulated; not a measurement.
{"series": "Adsorption of Cl2 on monoclinic HfO₂(001)", "what_changes": "how the surface is ended", "about": "These values are gathered from the members' own records, and the series may have further members that aren't given here. A pair of members is compared in the methods that have both. The methods disagree on it if two put it in opposite orders, each by more than any stated margin, and it's otherwise too close to tell if one is within that margin. Signs are counted likewise. A percentage is null where the mean size is within the margin. Agreement between methods doesn't show that they're right.", "quantities": [{"quantity": "adsorption energy, in eV", "methods_and_checks": ["Plane-wave PAW DFT, with one adsorbate in a periodic slab's cell. A learned potential proposed the poses, r²SCAN+rVV10 relaxed the best, and the other functionals took its lowest structure, which they relaxed again on metals and left as it was elsewhere, so another form may be lower in them. Each value is for the lowest structure found in which the adsorbate stays whole, counted from the clean slab and the free adsorbate, and is negative for binding. A member that reacted in every start, or in effect in its lowest structure, is missing. Reactions weren't searched for and no barrier was calculated, so a member with no remark on a lower product may be only metastable too. Members can also differ in their cell, as each one's coverage shows, and unlike surfaces in their slab's thickness and in how fully they're ended."], "members": [{"member": "bare monoclinic HfO₂(001)", "note": "0.9 per nm²; Cl bonded to the surface's Hf at 2.58 Å, with 1 Cl–Cl bond much stretched, with 1 Hf–O bond of the slab opened; counted from a metastable form of the clean slab; the search also met a lower product of a reaction, at -2.40 eV in r²SCAN+rVV10; its class is unchecked against measurements; its own record has a doubt", "r²SCAN+rVV10": -1.01, "rev-vdW-DF2": -0.84, "RPBE-D3": -0.57, "HSE06-D3": -0.77, "ωB97M-V": -0.55}, {"member": "fluorinated monoclinic HfO₂(001), with 7.6 bridging F per nm²", "note": "0.9 per nm²; Cl bonded to the surface's Hf at 2.74 Å; counted from a metastable form of the clean slab; its class is unchecked against measurements", "r²SCAN+rVV10": -0.63, "rev-vdW-DF2": -0.53, "RPBE-D3": -0.39, "HSE06-D3": -0.57, "ωB97M-V": -0.51}, {"member": "aminated monoclinic HfO₂(001), with 3.8 bridging NH₂ and 3.8 bridging OH per nm²", "note": "0.9 per nm²; Cl bonded to the surface's Hf at 2.69 Å, hydrogen-bonded, with 1 Hf–N bond of the slab opened; counted from a metastable form of the clean slab; the search also met a lower product of a reaction, at -1.51 eV in r²SCAN+rVV10; its class is unchecked against measurements", "r²SCAN+rVV10": -0.64, "rev-vdW-DF2": -0.59, "RPBE-D3": -0.56, "HSE06-D3": -0.42, "ωB97M-V": -0.09}, {"member": "hydroxylated monoclinic HfO₂(001), with 7.6 bridging OH per nm²", "note": "0.9 per nm²; Cl bonded to the surface's Hf at 2.80 Å, hydrogen-bonded; its class is unchecked against measurements", "r²SCAN+rVV10": -0.62, "rev-vdW-DF2": -0.55, "RPBE-D3": -0.4, "HSE06-D3": -0.52, "ωB97M-V": -0.36}], "agreement": {"margin": 0.05, "all methods": {"on_each_member's_sign": {"agree": 4, "disagree": 0}, "on_each_pair's_order": {"agree": 1, "disagree": 2, "too_close_to_tell": 3}}, "rev-vdW-DF2 against r²SCAN+rVV10": {"on_each_member's_sign": {"agree": 4, "disagree": 0}, "on_each_pair's_order": {"agree": 3, "disagree": 0, "too_close_to_tell": 3}, "mean_difference": 0.0975, "mean_absolute_difference_as_percent_of_the_mean_size": 13.4, "mean_absolute_difference_in_changes_between_members_as_percent_of_their_mean_size": 33.1}, "RPBE-D3 against r²SCAN+rVV10": {"on_each_member's_sign": {"agree": 4, "disagree": 0}, "on_each_pair's_order": {"agree": 2, "disagree": 0, "too_close_to_tell": 4}, "mean_difference": 0.245, "mean_absolute_difference_as_percent_of_the_mean_size": 33.8, "mean_absolute_difference_in_changes_between_members_as_percent_of_their_mean_size": 93.2}, "HSE06-D3 against r²SCAN+rVV10": {"on_each_member's_sign": {"agree": 4, "disagree": 0}, "on_each_pair's_order": {"agree": 3, "disagree": 0, "too_close_to_tell": 3}, "mean_difference": 0.155, "mean_absolute_difference_as_percent_of_the_mean_size": 21.4, "mean_absolute_difference_in_changes_between_members_as_percent_of_their_mean_size": 55.9}, "ωB97M-V against r²SCAN+rVV10": {"on_each_member's_sign": {"agree": 4, "disagree": 0}, "on_each_pair's_order": {"agree": 2, "disagree": 0, "too_close_to_tell": 4}, "mean_difference": 0.348, "mean_absolute_difference_as_percent_of_the_mean_size": 47.9, "mean_absolute_difference_in_changes_between_members_as_percent_of_their_mean_size": 126.3}}}]}